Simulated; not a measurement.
{"formula": "Mg3RhGa", "space_group": "Cmcm", "property": "Bader charges", "method": {"name": "r²SCAN, with Bader's analysis of the density", "program": "our DFT code", "known_error": "In our tests on over 100 crystals, our DFT code's and VASP's mean charges of an element differed by 0.01 e in the median, and by about 0.3 e at most, in perchlorates, where our DFT code's match a calculation with all the electrons."}, "notes": ["A Bader charge is not an oxidation state: in a salt it's usually smaller, and in an alloy it also counts how the atoms share the space.", "Our own script averages the atoms' charges, and gives any maximum of the density on a bond between two like atoms of a non-metal or metalloid to those atoms.", "Electrons between the atoms, as in an electride, count as an atom's unless the density has a maximum there."], "structure": {"cell": {"a": 4.398, "b": 9.302, "c": 8.755}, "sites": [["Mg", "4c", 0, 0.4108, 0.25], ["Mg", "8f", 0, 0.3037, 0.5881], ["Rh", "4c", 0, 0.12, 0.25], ["Ga", "4a", 0, 0, 0]], "relaxed_in": "r²SCAN", "starting_structure": "a guess, made by putting other elements into another crystal's structure, and relaxing or resizing it with learned potentials"}, "values": {"mean_charges_e": {"Mg": 1.48, "Rh": -3.33, "Ga": -1.12}, "mean_basin_volumes_Å3": {"Mg": 7.0, "Rh": 40.4, "Ga": 28.2}}, "ground_state": {"method": "r²SCAN", "program": "our DFT code", "energy_above_hull_meV_per_atom": 0, "magnetic_order": "none"}, "run_times": {"this_property": ["Our DFT code, r²SCAN single point with Bader charges (10 atoms, 540 k-points): 31 s on 4 vCPUs (AMD EPYC)."]}}